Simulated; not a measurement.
{"material": "P-4m2 InGaAs₂(100) [zincblende (110)] on P-4m2 AlGaAs₂(100) [zincblende (110)]", "family": "junctions of semiconductors and insulators", "design": {"substrate": "AlGaAs2", "film": "InGaAs2", "fit": 1}, "method": "One abrupt interface between two stoichiometric slabs in vacuum, at 0 K, with the film strained to the substrate. Indices are on the axes of each space group's standard setting. Each crystal was relaxed beforehand in r²SCAN+rVV10 in VASP. The learned potential PET-MAD ranked its faces and endings, and with D3 chose the arrangement, and but for magnetic metals and some other magnets set the film's thinning and inner displacements and each slab's far face, which DFT holds as they are. r²SCAN+rVV10 in our DFT code (PAW, 480 eV, dipole correction) relaxed up to 6 Å on each side of the interface, and the same atoms of each slab alone, for up to three pairs of endings. The values are those of the pair with the highest work of separation less the cost of its two cuts, which is the potential's less what the bare slabs gain in DFT. Band edges are those of the unstrained bulk crystals in HSE06, plus any spin–orbit shift from r²SCAN in VASP, lined up by the atoms' potentials in each slab's middle, and followed to the interface along any field there.", "check_against_measurements": {"summary": "The valence offsets were compared with published measurements on 103 pairs, whatever face was measured, and the conduction offsets on 40, many of them derived from measured gaps. They were 0.91 and 0.93 eV off (root mean square). Half of the valence offsets were within 0.38 eV, but 19 missed by over 1 eV, and the worst by 3.9 eV. Sorted afterwards, those with a face that is said to be made neutral by a partly filled plane, or with a warning of a field, did no better than predicting no change, and those with a gap of over 6 eV were about 1.2 eV off. The work and the dipole are unchecked. About a fifth of the library was added after this comparison: most of its magnets, ordered alloys and semimetals, every crystal of over 24 atoms, and those with Pr, Nd or a noble gas.", "properties": {"valence offset": {"bar": "missed, with a mean error in a change of 0.92 eV, against a bar of 0.35 and 1.76 for predicting no change", "least_change_taken_as_resolved": "0.95 eV"}, "conduction offset": {"bar": "missed, with a mean error in a change of 0.70 eV, against a bar of 0.35 and 1.42 for predicting no change", "least_change_taken_as_resolved": "0.95 eV"}}}, "warnings": ["Under this face, AlGaAs₂'s ordered cell has planes with unlike shares of Ga and Al, where a random alloy's are alike. So its bare levels and the values belong to this ordering and ending, and needn't be the alloy's.", "Under this face, InGaAs₂'s ordered cell has planes with unlike shares of In and Ga, where a random alloy's are alike. So its bare levels and the values belong to this ordering and ending, and needn't be the alloy's.", "AlGaAs₂ is a small ordered cell, which stands for a crystal whose mixed atoms are usually disordered. Its gap and band edges may differ from a random one's by a few tenths of an eV.", "InGaAs₂ is a small ordered cell, which stands for a crystal whose mixed atoms are usually disordered. Its gap and band edges may differ from a random one's by a few tenths of an eV.", "Nothing tests how far the two crystals would react in time, or whether this interface could be grown. Other faces, endings or oxygen contents can give very different values."], "substrate": {"formula": "AlGaAs2", "space_group": "P-4m2", "lattice_lengths_A": [3.996, 3.996, 5.672], "face": "(100)", "cells_in_the_ending": 1, "outer_planes_before_relaxing": "AlAs, GaAs at 2.0 Å", "on_the_relaxed_bare_face": "each element's outermost atom lies at a depth of 0.0 Å for As, 0.7 Å for Al and 2.2 Å for Ga", "hse06_gap_eV": 1.75, "r2scan_rvv10_gap_without_spin_orbit_coupling_eV": 1.46, "spin_orbit_coupling_included": true, "bare_ionisation_energy_eV": 5.42, "bare_electron_affinity_eV": 3.67}, "film": {"formula": "InGaAs2", "space_group": "P-4m2", "lattice_lengths_A": [4.129, 4.129, 5.929], "face": "(100)", "cells_in_the_ending": 1, "outer_planes_before_relaxing": "GaAs, InAs at 2.1 Å", "on_the_relaxed_bare_face": "each element's outermost atom lies at a depth of 0.0 Å for As, 0.8 Å for Ga and 2.3 Å for In", "note": "The lattice lengths are the unstrained crystal's, and the bare levels the strained film's.", "hse06_gap_eV": 0.56, "r2scan_rvv10_gap_without_spin_orbit_coupling_eV": 0.33, "spin_orbit_coupling_included": true, "bare_ionisation_energy_eV": 5.11, "bare_electron_affinity_eV": 4.55}, "fit": "1 cell of InGaAs₂(100) on 1 of AlGaAs₂(100), with [010] along [010], in 22.7 Å² and 48 atoms; the film is strained by −3.2% and −4.3% in the plane and +2.9% along its normal", "values": {"valence_offset_eV": 0.43, "conduction_offset_eV": -0.76, "work_of_separation_J_per_m2": 1.77, "shortest_distance_across_A": 2.43, "interface_dipole_eV": 0.12, "alignment": "straddling (type I), with the lower conduction edge in InGaAs₂ and the higher valence edge in InGaAs₂"}, "standard_errors": {"work_of_separation_J_per_m2": 0.01, "valence_offset_eV": 0.02, "conduction_offset_eV": 0.02, "interface_dipole_eV": 0.17, "shortest_distance_across_A": 0.01}, "definitions": {"valence_offset_eV": "The film's valence edge less the substrate's.", "conduction_offset_eV": "The film's conduction edge less the substrate's.", "work_of_separation_J_per_m2": "The energy to part the interface into two relaxed slabs, with the film still strained.", "shortest_distance_across_A": "The shortest distance between an atom of the substrate and one of the film.", "interface_dipole_eV": "How far joining raises the film's levels against the substrate's, from where a common vacuum level puts them.", "standard_errors": "Rough allowances for tied endings, a field in a slab, charge in r²SCAN's bands or a semimetal's gap on the k-mesh. They aren't statistical, and leave out the method's own error."}, "search": ["the learned potential PET-MAD, with D3's dispersion, relaxed 64 placings of 4 pairs of endings, and has a work of separation of 1.74 J/m² for this one", "AlGaAs₂ ends, before relaxing and in one cell of its face, in AlAs, GaAs at 2.0 Å", "InGaAs₂ ends, before relaxing and in one cell of its face, in GaAs, InAs at 2.1 Å", "AlGaAs₂'s indices are on its ordered cell's axes, and its (100) is the (110) face of its parent zincblende", "InGaAs₂'s indices are on its ordered cell's axes, and its (100) is the (110) face of its parent zincblende"], "other_endings": ["in the same DFT with InGaAs₂ ending in InAs, GaAs at 2.1 Å, which ranks 0.01 J/m² behind: valence offset +0.38 eV, conduction offset −0.81 eV, dipole −0.22 eV and work of separation 1.76 J/m², with a bare ionisation energy of 4.82 eV for InGaAs₂ and As–Al nearest across (its joined cell's furthest atom, of As, moved 0.08 Å)", "in the same DFT with AlGaAs₂ ending in GaAs, AlAs at 2.0 Å, which ranks 0.16 J/m² behind: valence offset +0.42 eV, conduction offset −0.77 eV, dipole +0.01 eV and work of separation 1.61 J/m², with a bare ionisation energy of 5.52 eV for AlGaAs₂ and As–Ga nearest across (its joined cell's furthest atom, of As, moved 0.06 Å)", "another pair of endings ties with the first, in this ranking or in the potential's alone, so its values could have come first"], "bonding": "shortest distance across 2.43 Å (As–Al, the film's atom first); contacts within 1.17 times their covalent radii and 0.7 Å of both atoms' shortest: As–Al 4.4 per nm² at 2.43 Å, Ga–As 4.4 per nm² at 2.46 Å", "structure": {"cell_A": [[3.996, 0.0, 0.0], [0.0, 5.672, 0.0], [0.0, 0.0, 61.44]], "symbols": "Ga As Al As Ga As Al As Ga As Al As Ga As Al As Ga As Al As Ga As Al As In As Ga As In As Ga As In As Ga As In As Ga As In As Ga As In As Ga As", "substrate_atoms": 24, "positions_from_the_learned_potential_A": [[3.99, 5.25, 7.53], [1.99, 4.08, 6.84], [2.0, 2.85, 8.97], [3.99, 1.43, 9.09], [0.0, 5.65, 11.08], [2.0, 4.22, 11.04], [2.0, 2.84, 13.06], [0.0, 1.42, 13.06], [0.0, 0.0, 15.06], [2.0, 4.25, 15.06], [2.0, 2.84, 17.06], [0.0, 1.42, 17.06], [0.0, 0.0, 19.06], [2.0, 4.25, 19.06], [2.0, 2.84, 21.05], [0.0, 1.42, 21.05], [0.0, 0.0, 23.05], [2.0, 4.25, 23.05], [1.99, 2.83, 25.04], [3.99, 1.42, 25.06], [3.99, 5.67, 27.06], [1.99, 4.25, 27.03], [1.99, 2.82, 29.01], [3.98, 1.42, 29.06], [1.98, 2.37, 53.96], [3.97, 0.93, 54.6], [3.98, 5.64, 52.32], [1.98, 4.27, 52.24], [1.98, 2.78, 50.11], [3.98, 1.17, 50.14], [3.98, 5.62, 48.01], [1.98, 4.27, 48.01], [1.98, 2.8, 45.88], [3.98, 1.2, 45.88], [3.98, 5.62, 43.76], [1.98, 4.27, 43.76], [1.98, 2.8, 41.63], [3.98, 1.2, 41.63], [3.98, 5.62, 39.51], [1.98, 4.27, 39.5], [1.98, 2.8, 37.38], [3.98, 1.2, 37.38], [3.98, 5.62, 35.27], [1.98, 4.26, 35.25], [1.99, 2.81, 33.11], [3.98, 1.21, 33.17], [3.99, 5.65, 31.05], [1.99, 4.26, 30.96]], "relaxed_positions_A": [[3.99, 5.25, 7.53], [1.99, 4.08, 6.84], [2.0, 2.85, 8.97], [3.99, 1.43, 9.09], [0.0, 5.65, 11.08], [2.0, 4.22, 11.04], [2.0, 2.84, 13.06], [0.0, 1.42, 13.06], [0.0, 0.0, 15.06], [2.0, 4.25, 15.06], [2.0, 2.84, 17.06], [0.0, 1.42, 17.06], [0.0, 0.0, 19.06], [2.0, 4.25, 19.06], [2.0, 2.84, 21.05], [0.0, 1.42, 21.05], [0.0, 0.0, 23.05], [2.0, 4.25, 23.05], [1.99, 2.83, 25.04], [3.99, 1.41, 25.06], [3.99, 5.67, 27.06], [1.99, 4.25, 27.03], [1.99, 2.82, 29.01], [3.99, 1.42, 29.07], [1.98, 2.37, 53.98], [3.98, 0.92, 54.62], [3.99, 5.64, 52.34], [1.99, 4.27, 52.26], [1.98, 2.78, 50.13], [3.98, 1.17, 50.16], [3.98, 5.62, 48.03], [1.98, 4.26, 48.03], [1.98, 2.8, 45.9], [3.98, 1.2, 45.9], [3.98, 5.62, 43.78], [1.98, 4.26, 43.77], [1.98, 2.8, 41.65], [3.98, 1.2, 41.65], [3.98, 5.62, 39.52], [1.98, 4.26, 39.52], [1.98, 2.8, 37.4], [3.98, 1.2, 37.4], [3.98, 5.62, 35.29], [1.98, 4.26, 35.26], [1.99, 2.81, 33.12], [3.98, 1.2, 33.18], [3.99, 5.65, 31.06], [1.99, 4.27, 30.97]], "largest_force_eV_per_A": 0.011}, "run_times": ["structure search with the learned potential PET-MAD and D3 (48 atoms): 111 s on 16 vCPUs (AMD EPYC).", "r²SCAN+rVV10 potentials and edges of a bulk crystal in our DFT code, 2 runs (4 atoms): 6 to 7 s each on 16 vCPUs (AMD EPYC, Intel Xeon).", "HSE06 band edges of a bulk crystal in our DFT code, 2 runs (4 atoms): 7 to 9 s each on 16 vCPUs (AMD EPYC).", "r²SCAN+rVV10 relaxation of a slab in our DFT code, 7 runs (24 to 48 atoms): 40 to 92 s each on 16 vCPUs (AMD EPYC).", "r²SCAN+rVV10 single point of a slab in our DFT code, 7 runs (24 to 48 atoms): 22 to 64 s each on 16 vCPUs (AMD EPYC, Intel Xeon)."]}